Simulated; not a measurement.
{"material": "Fm-3m La(100) on P2₁2₁2₁ As₂O₅(100)", "family": "metals on semiconductors and insulators", "design": {"substrate": "As2O5", "film": "La Fm-3m", "fit": 1}, "method": "Our DFT code. r²SCAN+rVV10 with PAW at 480 eV and a dipole correction, on two stoichiometric slabs that meet at one interface, in vacuum. A metal's slab is about 12 Å thick, and another's about 18 to 22 Å, or less in the densest crystals. The learned potential PET-MAD, with D3, thins the strained film, relaxes each slab's far face, and searches the placings of a few stored endings. It moves a magnetic metal, and some other magnets, only as a whole, and those thin as a usual metal does. For up to three pairs of endings, DFT then relaxes up to 6 Å on each side of the interface, with the rest of the film rigid, and the same atoms of each slab alone. The values are those of the pair with the highest work of separation less the cost of its two cuts, which is the potential's less what the bare slabs gain in DFT. Band edges are the unstrained bulk crystals' in HSE06, plus spin–orbit shifts from r²SCAN in VASP where an element is as heavy as Cu (in a magnet, only with Se, Br, Te or I). They are lined up by the atoms' potentials in each slab's middle, and followed to the interface along any field there. Where a metal's carriers enter r²SCAN's own bands, they are read just behind the relaxed atoms. The crystals were relaxed once beforehand in VASP's r²SCAN+rVV10, and PET-MAD ranked their faces.", "check_against_measurements": {"summary": "The barriers were compared with published measurements on 249 pairs, whatever face was measured and with a pair's two barriers related by its measured gap, and were 0.45 eV off for electrons and 0.53 for holes (root mean square), with the largest misses on wide gaps. Their differences between two substrates under one metal beat predicting none, though for electrons only narrowly without the gaps of over 5 eV, but those between two metals on one substrate didn't: they were 0.44 eV off against 0.38, though 70% of those measured at 0.2 eV or more had the right sign. The works were compared with those of 62 pairs, mostly from liquid drops on ceramics or glass and then raised by 28% (the median by which the solid metals' calculated surface energies exceed their liquids' measured surface tensions), and were 0.76 J/m² too high on average, most of all on nitrides, SiC and diamond, and their differences were worse than predicting none (1.04 against 0.54 J/m²). The dipole is unchecked. Where two metals' barriers were calculated to differ by 0.65 eV or more, the measured difference was typically a third of that, so a ranking of metals is the calculation's, and may not hold in real contacts. The 25 electron barriers that were calculated at 0.6 eV or less, with 1.5 eV or more for holes, were 0.5 eV too low on average. About a fifth of the library was added after this comparison: most of its magnets, ordered alloys and semimetals, every crystal of over 24 atoms, and those with Pr, Nd or a noble gas. Eleven electron barriers with those metals, seven of them Cr's, were then 0.77 eV off, or 0.43 without Cr on BN, which was 2.2 eV too low. Three more were stopped unfinished.", "properties": {"electron barrier": {"bar": "missed, with an error in a change of substrate of 0.63 eV, against a bar of 0.40 and 1.31 for predicting no change", "least_change_taken_as_resolved": "0.65 eV"}, "hole barrier": {"bar": "missed, with an error in a change of substrate of 0.80 eV, against a bar of 0.40 and 1.71 for predicting no change", "least_change_taken_as_resolved": "0.8 eV"}}, "failed": {"a barrier's change between two metals on one substrate": "an error of 0.44 eV, against a bar of 0.40 and 0.38 for predicting no change", "work of separation": "an error in a change of 1.04 J/m², against a bar of 0.45 and 0.54 for predicting no change"}}, "known_limit": "Against measurements of liquid metals on crystals with a gap, this method's works of separation did worse than predicting no change. They are those of ideal, clean faces, and can be many times the measured ones, above all on diamond, SiC and nitrides.", "no_result": "In the learned potential PET-MAD the two crystals' atoms mix at once, so the search found no abrupt interface.", "run_times": ["HSE06 band edges of a bulk crystal in our DFT code (28 atoms): 14 s on 60 vCPUs (AMD EPYC).", "r²SCAN+rVV10 potentials and edges of a bulk crystal in our DFT code (28 atoms): 23 s on 16 vCPUs (Intel Xeon)."]}